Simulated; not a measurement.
{"formula": "Ca2Ag3InGe4", "space_group": "P-4m2", "property": "plasma frequency and Fermi velocity", "method": {"name": "r²SCAN", "program": "The DFT code and BoltzTraP2 26.3.1", "known_error": "In our tests on 28 metals, its plasma frequencies missed the measured ones by 13% in the median and were mostly too high, most of all in the magnets Fe and FeSn, at 1.7 and 2.6 times the measured."}, "notes": ["BoltzTraP2 interpolated the bands from 252 irreducible k-points. The sums over the Fermi surface are at 300 K, without spin–orbit coupling. The plasma frequency is Drude's, unscreened. All electrons are taken to have one mean free path λ, which isn't calculated. Correlations that make electrons heavier are left out."], "values": {"plasma_frequency_eV": 4.3, "rms_fermi_velocity_1e5_m_per_s": 7.76, "resistivity_times_mean_free_path_1e-16_ohm_m2": 22.2, "lowest_plasma_frequency_eV": 1.89, "highest_plasma_frequency_eV": 5.1, "resistivity_times_mean_free_path_along_best_axis_1e-16_ohm_m2": 16.3, "resistivity_times_mean_free_path_along_worst_axis_1e-16_ohm_m2": 82.5}, "structure": {"cell": {"a": 4.269, "c": 11.674}, "sites": [["Ca", "2g", 0, 0.5, 0.2559], ["Ag", "1a", 0, 0, 0], ["Ag", "2g", 0, 0.5, 0.6382], ["In", "1b", 0.5, 0.5, 0], ["Ge", "1c", 0.5, 0.5, 0.5], ["Ge", "1d", 0, 0, 0.5], ["Ge", "2g", 0, 0.5, 0.8533]], "relaxed_in": "r²SCAN", "starting_structure": "a guess, made by putting other elements into a known structure and scaling its cell"}, "ground_state": {"method": "r²SCAN", "program": "dft", "energy_above_hull_meV_per_atom": 87, "magnetic_order": "none"}, "notes_on_the_results": {"notes": ["The plasma frequency is 5.10 eV in the ab plane and 1.89 along c, with a root mean square of 4.30. On their own k-mesh, these sums have 0.25 states per eV and atom at the Fermi level.", "The resistivity times λ is 16.3 × 10⁻¹⁶ Ω m² in the ab plane and 82.5 along c, with a harmonic mean of 22.2."]}, "run_times": {"this_property": ["r²SCAN single point with band energies (10 atoms, 200 k-points, bands at 50 k-points): 24 s on 4 vCPUs (AMD EPYC).", "r²SCAN single point with band energies, 4 runs (10 atoms, 200 k-points): from 15 s (bands at 105 k-points) to 36 s (bands at 320 k-points) on 16 vCPUs, summing to 1.9 min.", "BoltzTraP2, band interpolation and Boltzmann transport, 3 runs (10 atoms, 4 bands): from 4 s (50 irreducible k-points) to 6 s (252 irreducible k-points) on 4 vCPUs (Intel Xeon), summing to 15 s.", "Together these used 32 vCPU-minutes."]}}